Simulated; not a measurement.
{"formula": "La8Ge3Sb3", "space_group": "C2", "property": "plasma frequency and Fermi velocity", "method": {"name": "r²SCAN+rVV10", "program": "The DFT code and BoltzTraP2 26.3.1", "known_error": "In our tests on 28 metals, its plasma frequencies missed the measured ones by 13% in the median and were mostly too high, most of all in the magnets Fe and FeSn, at 1.7 and 2.6 times the measured."}, "notes": ["BoltzTraP2 interpolated the bands from 366 irreducible k-points. The sums over the Fermi surface are at 300 K, without spin–orbit coupling. The plasma frequency is Drude's, unscreened. All electrons are taken to have one mean free path λ, which isn't calculated. Correlations that make electrons heavier are left out.", "These are the figures of the magnetic order that is given, and can change much with that order."], "caution": "The crystal's structure or ground state is in some doubt; see the notes after the results.", "structure": {"cell": {"a": 13.419, "b": 9.497, "c": 9.459, "beta": 134.26}, "sites": [["La", "4c", 0.0752, 0, 0.897], ["La", "4c", 0.076, 0.6286, 0.7679], ["La", "4c", 0.1697, 0.386, 0.2314], ["La", "4c", 0.185, 0.2421, 0.6268], ["Ge", "2a", 0, 0.6966, 0], ["Ge", "4c", 0.1232, 0.3138, 0.8737], ["Sb", "2b", 0, 0.933, 0.5], ["Sb", "4c", 0.2475, 0.5653, 0.6183]], "relaxed_in": "r²SCAN+rVV10", "starting_structure": "a guess, made by putting other elements into another crystal's structure, and relaxing or resizing it with learned potentials"}, "values": {"plasma_frequency_eV": 1.67, "rms_fermi_velocity_1e5_m_per_s": 1.88, "resistivity_times_mean_free_path_1e-16_ohm_m2": 36.3, "lowest_plasma_frequency_eV": 1.28, "highest_plasma_frequency_eV": 2.0, "resistivity_times_mean_free_path_along_best_axis_1e-16_ohm_m2": 26.5, "resistivity_times_mean_free_path_along_worst_axis_1e-16_ohm_m2": 55.3, "spin_polarisation_of_current_percent": 31}, "ground_state": {"method": "r²SCAN+rVV10", "program": "dft", "energy_above_hull_meV_per_atom": 9, "magnetic_order": "ferromagnetic", "kind_of_order_is_decided_in_this_method": false}, "notes_on_the_results": {"notes": ["The plasma frequency is 2.00 eV along c, 1.65 along b and 1.28 normal to the bc plane, with a root mean square of 1.67.", "The resistivity times λ is 26.5 × 10⁻¹⁶ Ω m² along c, 37.2 along b and 55.3 normal to the bc plane, with a harmonic mean of 36.3.", "The mean plasma frequency is 1.35 eV for the majority spin and 0.98 eV for the minority spin, which add in squares. In these sums the two spins have 0.49 and 0.44 states per eV and atom, with root-mean-square velocities of 2.09 and 1.61 × 10⁵ m/s. With one relaxation time, the current's spin polarisation is 31%, in favour of the majority spin.", "The remaining notes are on the crystal's structure and ground state.", "The magnetic order is undecided, since the lowest states are too close to rank with confidence. DFT often gives a metal weak moments that the real one lacks, so this one's may not be real."]}, "run_times": {"this_property": ["r²SCAN+rVV10 single point with band energies, 5 runs (14 atoms, 6×6×6 k-mesh, spin-polarised): from 2.5 min (bands at 57 k-points) to 4.3 min (bands at 320 k-points) on 16 vCPUs (AMD EPYC), summing to 17 min.", "BoltzTraP2, band interpolation and Boltzmann transport, 3 runs (14 atoms, 14 bands): from 4 s (57 irreducible k-points) to 4 s (366 irreducible k-points) on 4 vCPUs (AMD EPYC), summing to 12 s.", "Together these used 4.7 vCPU-hours."]}}